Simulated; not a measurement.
{"material": "I-42d CuGaSe₂(110) on P-4m2 AlInP₂(100) [zincblende (110)]", "family": "junctions of semiconductors and insulators", "design": {"substrate": "AlInP2", "film": "CuGaSe2", "fit": 1}, "method": "One abrupt interface between two stoichiometric slabs in vacuum, at 0 K, with the film strained to the substrate. Indices are on the axes of each space group's standard setting. Each crystal was relaxed beforehand in r²SCAN+rVV10 in VASP. The learned potential PET-MAD ranked its faces and endings, and with D3 chose the arrangement, and but for magnetic metals and some other magnets set the film's thinning and inner displacements and each slab's far face, which DFT holds as they are. r²SCAN+rVV10 in our DFT code (PAW, 480 eV, dipole correction) relaxed up to 6 Å on each side of the interface, and the same atoms of each slab alone, for up to three pairs of endings. The values are those of the pair with the highest work of separation less the cost of its two cuts, which is the potential's less what the bare slabs gain in DFT. Band edges are those of the unstrained bulk crystals in HSE06, plus any spin–orbit shift from r²SCAN in VASP, lined up by the atoms' potentials in each slab's middle, and followed to the interface along any field there.", "check_against_measurements": {"summary": "The valence offsets were compared with published measurements on 103 pairs, whatever face was measured, and the conduction offsets on 40, many of them derived from measured gaps. They were 0.91 and 0.93 eV off (root mean square). Half of the valence offsets were within 0.38 eV, but 19 missed by over 1 eV, and the worst by 3.9 eV. Sorted afterwards, those with a face that is said to be made neutral by a partly filled plane, or with a warning of a field, did no better than predicting no change, and those with a gap of over 6 eV were about 1.2 eV off. The work and the dipole are unchecked. About a fifth of the library was added after this comparison: most of its magnets, ordered alloys and semimetals, every crystal of over 24 atoms, and those with Pr, Nd or a noble gas.", "properties": {"valence offset": {"bar": "missed, with a mean error in a change of 0.92 eV, against a bar of 0.35 and 1.76 for predicting no change", "least_change_taken_as_resolved": "0.95 eV"}, "conduction offset": {"bar": "missed, with a mean error in a change of 0.70 eV, against a bar of 0.35 and 1.42 for predicting no change", "least_change_taken_as_resolved": "0.95 eV"}}}, "known_limit": "Our DFT code often warns that a k-mesh, which is shifted off Γ, lacks the crystal's symmetry. For 107 bulk crystals with that warning, the HSE06 gaps were within 0.1 eV of VASP's. Its effect on the slabs is untested.", "warnings": ["Under this face, AlInP₂'s ordered cell has planes with unlike shares of In and Al, where a random alloy's are alike. So its bare levels and the values belong to this ordering and ending, and needn't be the alloy's.", "AlInP₂ is a small ordered cell, which stands for a crystal whose mixed atoms are usually disordered. Its gap and band edges may differ from a random one's by a few tenths of an eV.", "Nothing tests how far the two crystals would react in time, or whether this interface could be grown. Other faces, endings or oxygen contents can give very different values."], "substrate": {"formula": "AlInP2", "space_group": "P-4m2", "lattice_lengths_A": [4.0, 4.0, 5.688], "face": "(100)", "cells_in_the_ending": 1, "outer_planes_before_relaxing": "AlP, InP at 2.0 Å", "on_the_relaxed_bare_face": "each element's outermost atom lies at a depth of 0.0 Å for P, 0.7 Å for Al and 2.1 Å for In", "hse06_gap_eV": 2.19, "r2scan_rvv10_gap_without_spin_orbit_coupling_eV": 1.84, "spin_orbit_coupling_included": true, "bare_ionisation_energy_eV": 5.95, "bare_electron_affinity_eV": 3.76}, "film": {"formula": "CuGaSe2", "space_group": "I-42d", "lattice_lengths_A": [5.594, 5.594, 11.04], "face": "(110)", "cells_in_the_ending": 1, "outer_planes_before_relaxing": "CuGaSe₂, CuGaSe₂ at 2.0 Å", "on_the_relaxed_bare_face": "each element's outermost atom lies at a depth of 0.0 Å for Se, 0.9 Å for Cu and 0.9 Å for Ga", "note": "The lattice lengths are the unstrained crystal's, and the bare levels the strained film's.", "hse06_gap_eV": 1.36, "r2scan_rvv10_gap_without_spin_orbit_coupling_eV": 0.59, "spin_orbit_coupling_included": true, "bare_ionisation_energy_eV": 5.6, "bare_electron_affinity_eV": 4.24}, "fit": "1 cell of CuGaSe₂(110) on 2 of AlInP₂(100), with [1-11] along [011], in 45.5 Å² and 88 atoms; the film is strained by +3.0% and +1.1% in the plane and −1.6% along its normal", "values": {"valence_offset_eV": 0.29, "conduction_offset_eV": -0.54, "work_of_separation_J_per_m2": 1.64, "shortest_distance_across_A": 2.23, "interface_dipole_eV": -0.06, "alignment": "straddling (type I), with the lower conduction edge in CuGaSe₂ and the higher valence edge in CuGaSe₂"}, "standard_errors": {}, "definitions": {"valence_offset_eV": "The film's valence edge less the substrate's.", "conduction_offset_eV": "The film's conduction edge less the substrate's.", "work_of_separation_J_per_m2": "The energy to part the interface into two relaxed slabs, with the film still strained.", "shortest_distance_across_A": "The shortest distance between an atom of the substrate and one of the film.", "interface_dipole_eV": "How far joining raises the film's levels against the substrate's, from where a common vacuum level puts them."}, "search": ["the learned potential PET-MAD, with D3's dispersion, relaxed 32 placings of 2 pairs of endings, and has a work of separation of 1.62 J/m² for this one", "AlInP₂ ends, before relaxing and in one cell of its face, in AlP, InP at 2.0 Å", "CuGaSe₂ ends, before relaxing and in one cell of its face, in CuGaSe₂, CuGaSe₂ at 2.0 Å", "AlInP₂'s indices are on its ordered cell's axes, and its (100) is the (110) face of its parent zincblende"], "other_endings": ["in the same DFT with AlInP₂ ending in InP, AlP at 2.0 Å, which ranks 0.20 J/m² behind: valence offset +0.41 eV, conduction offset −0.41 eV, dipole +0.24 eV and work of separation 1.44 J/m², with a bare ionisation energy of 5.78 eV for AlInP₂ and Cu–P nearest across (its joined cell's furthest atom, of In, moved 0.15 Å)"], "bonding": "shortest distance across 2.23 Å (Cu–P, the film's atom first); contacts within 1.17 times their covalent radii and 0.7 Å of both atoms' shortest: Cu–P 2.2 per nm² at 2.23 Å, Ga–P 2.2 per nm² at 2.34 Å, Se–Al 4.4 per nm² at 2.45–2.51 Å", "structure": {"cell_A": [[4.0, 5.688, 0.0], [-4.0, 5.688, 0.0], [0.0, 0.0, 56.0]], "symbols": "In P Al P In P Al P In P Al P In P Al P In P Al P In P Al P In P Al P In P Al P In P Al P In P Al P Se Cu Ga Se Se Cu Ga Se Se Cu Ga Se Se Cu Ga Se Se Cu Ga Se Se Cu Ga Se Se Cu Ga Se Se Cu Ga Se Se Cu Ga Se Se Cu Ga Se Se Cu Ga Se Se Cu Ga Se", "substrate_atoms": 40, "positions_from_the_learned_potential_A": [[-0.01, 10.95, 7.72], [1.99, 3.94, 7.14], [-2.0, 8.51, 9.23], [-0.0, 1.53, 9.28], [0.0, 11.36, 11.32], [2.0, 4.11, 11.27], [2.0, 2.84, 13.29], [0.0, 1.55, 13.29], [0.0, 0.0, 15.29], [2.0, 4.14, 15.29], [2.0, 2.84, 17.29], [0.0, 1.55, 17.29], [0.0, 0.0, 19.29], [2.0, 4.14, 19.29], [-2.01, 8.52, 21.27], [-0.0, 1.54, 21.29], [-0.01, 0.05, 23.34], [2.02, 4.14, 23.25], [1.93, 2.82, 25.21], [0.0, 1.49, 25.4], [-0.01, 5.27, 7.72], [-2.0, 3.94, 7.14], [2.0, 8.51, 9.23], [-0.0, 7.22, 9.28], [0.0, 5.67, 11.32], [-2.0, 4.11, 11.27], [2.0, 8.53, 13.29], [0.0, 7.24, 13.29], [-0.0, 5.69, 15.29], [-2.0, 4.14, 15.29], [2.0, 8.53, 17.29], [0.0, 7.24, 17.29], [-0.0, 5.69, 19.29], [-2.0, 4.14, 19.29], [2.0, 8.53, 21.28], [0.0, 7.23, 21.3], [0.01, 5.67, 23.29], [-2.02, 4.15, 23.26], [-1.93, 2.78, 25.19], [-0.01, 7.24, 25.32], [0.03, 1.35, 48.55], [1.94, 8.09, 47.98], [-1.86, 8.05, 47.97], [0.04, 7.07, 48.86], [-1.94, 4.32, 46.61], [-0.03, 5.91, 46.77], [-0.01, 11.31, 46.61], [1.93, 4.33, 46.61], [0.02, 7.13, 44.69], [-1.99, 8.5, 44.72], [-1.96, 2.84, 44.68], [0.03, 1.41, 44.64], [2.03, 4.26, 42.75], [0.02, 11.34, 42.72], [0.02, 5.67, 42.73], [-1.99, 4.27, 42.71], [0.01, 1.42, 40.8], [2.02, 8.5, 40.79], [-1.98, 8.52, 40.78], [0.03, 7.11, 40.76], [-1.97, 4.26, 38.86], [0.02, 5.65, 38.83], [-3.98, 5.67, 38.84], [2.01, 4.27, 38.81], [0.01, 7.11, 36.91], [-1.98, 8.5, 36.89], [-1.98, 2.83, 36.89], [0.03, 1.42, 36.87], [2.03, 4.26, 34.97], [0.02, 11.34, 34.94], [0.02, 5.67, 34.94], [-1.99, 4.27, 34.92], [0.01, 1.42, 33.02], [2.02, 8.5, 33.0], [-1.98, 8.52, 33.0], [0.03, 7.11, 32.97], [-1.97, 4.26, 31.06], [0.02, 5.63, 31.07], [0.01, 11.36, 31.07], [2.01, 4.26, 31.03], [-0.01, 7.1, 29.15], [-1.98, 8.5, 29.11], [2.01, 8.48, 29.12], [0.03, 1.42, 29.12], [2.02, 4.27, 27.17], [3.95, 5.75, 27.11], [0.09, 5.75, 27.11], [-2.01, 4.32, 27.16]], "relaxed_positions_A": [[-0.01, 10.95, 7.72], [1.99, 3.94, 7.14], [-2.0, 8.51, 9.23], [-0.0, 1.53, 9.28], [0.0, 11.36, 11.32], [2.0, 4.11, 11.27], [2.0, 2.84, 13.29], [0.0, 1.55, 13.29], [0.0, 0.0, 15.29], [2.0, 4.14, 15.29], [2.0, 2.84, 17.29], [0.0, 1.55, 17.29], [0.0, 0.0, 19.29], [2.0, 4.14, 19.29], [-2.0, 8.53, 21.28], [0.0, 1.54, 21.29], [-0.0, 0.05, 23.34], [2.02, 4.14, 23.26], [1.93, 2.82, 25.23], [0.01, 1.49, 25.4], [-0.01, 5.27, 7.72], [-2.0, 3.94, 7.14], [2.0, 8.51, 9.23], [-0.0, 7.22, 9.28], [0.0, 5.67, 11.32], [-2.0, 4.11, 11.27], [2.0, 8.53, 13.29], [0.0, 7.24, 13.29], [0.0, 5.69, 15.29], [-2.0, 4.14, 15.29], [2.0, 8.53, 17.29], [0.0, 7.24, 17.29], [0.0, 5.69, 19.29], [-2.0, 4.14, 19.29], [2.0, 8.53, 21.28], [0.0, 7.23, 21.3], [0.01, 5.67, 23.3], [-2.02, 4.15, 23.27], [-1.93, 2.78, 25.2], [-0.0, 7.23, 25.33], [0.03, 1.35, 48.57], [1.94, 8.08, 48.0], [-1.86, 8.04, 47.99], [0.03, 7.06, 48.88], [-1.94, 4.31, 46.63], [-0.03, 5.9, 46.79], [-0.01, 11.31, 46.63], [1.93, 4.32, 46.63], [0.02, 7.13, 44.71], [-2.0, 8.5, 44.74], [-1.96, 2.84, 44.7], [0.02, 1.4, 44.66], [2.03, 4.26, 42.77], [0.01, 11.34, 42.74], [0.02, 5.67, 42.75], [-2.0, 4.26, 42.73], [0.0, 1.42, 40.82], [2.01, 8.49, 40.81], [-1.98, 8.51, 40.8], [0.03, 7.1, 40.78], [-1.97, 4.26, 38.88], [0.01, 5.65, 38.85], [-3.98, 5.67, 38.86], [2.0, 4.26, 38.84], [0.0, 7.11, 36.93], [-1.99, 8.49, 36.92], [-1.98, 2.82, 36.91], [0.03, 1.42, 36.89], [2.03, 4.26, 34.99], [0.01, 11.34, 34.96], [0.02, 5.67, 34.97], [-2.0, 4.26, 34.94], [0.0, 1.42, 33.04], [2.01, 8.49, 33.02], [-1.98, 8.51, 33.02], [0.03, 7.1, 33.0], [-1.97, 4.26, 31.08], [0.02, 5.64, 31.08], [0.01, 11.35, 31.08], [2.0, 4.26, 31.05], [-0.01, 7.1, 29.16], [-1.99, 8.5, 29.11], [2.01, 8.47, 29.14], [0.03, 1.41, 29.13], [2.03, 4.27, 27.19], [3.96, 5.75, 27.11], [0.09, 5.74, 27.13], [-2.01, 4.32, 27.18]], "largest_force_eV_per_A": 0.016}, "run_times": ["structure search with the learned potential PET-MAD and D3 (88 atoms): 110 s on 16 vCPUs (AMD EPYC).", "r²SCAN+rVV10 potentials and edges of a bulk crystal in our DFT code, 2 runs (4 to 8 atoms): 5 to 7 s each on 16 vCPUs (AMD EPYC).", "HSE06 band edges of a bulk crystal in our DFT code, 2 runs (4 to 8 atoms): 7 to 14 s each on 16 vCPUs (AMD EPYC).", "r²SCAN+rVV10 relaxation of a slab in our DFT code, 5 runs (40 to 88 atoms): 42 to 457 s each on 16 vCPUs (Intel Xeon).", "r²SCAN+rVV10 single point of a slab in our DFT code, 5 runs (40 to 88 atoms): 21 to 191 s each on 16 vCPUs (AMD EPYC, Intel Xeon)."]}